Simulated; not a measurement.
{"reaction": "NbF5 + SiH2Cl2 → Nb(SiHCl2)F4 + HF", "what": "Silylation in the gas: the SiHCl2 of SiH2Cl2 takes the place of F on Nb, and that leaves with its H.", "about": "One reaction of two uncharged molecules in the gas. The first is a precursor for atomic layer or chemical vapour deposition, a fragment of one or the product of its earlier exchanges, and the other a co-reactant, etchant, by-product or radical that it may meet. Such reactions run where doses overlap, and are only analogues of those on a surface. The reaction was listed by rule, so the same pair may react faster in another way, and its molecules may never have been made. Each is taken as a monomer, though some, such as BH3 and many of Al's, dimerise. Formulas show which atoms are joined, and no multiple bonds.", "method": {"program": "PySCF 2.15.1, in Gaussian basis sets with density fitting. Elements beyond Kr have scalar-relativistic core potentials, and lighter ones no relativity.", "search": "The learned potential OrbMol-v2 searched each molecule's shapes, conformers and spins. It sought the path from random guesses with the bonds half made, and by drawing the free molecules together, and followed each saddle down on both sides. Isomers of one complex are taken to interconvert freely.", "structures": "The lowest few forms of each molecule and the lowest path's saddles were relaxed in ωB97X-D3(BJ), in def2-TZVP with def2-SVP on C and H. So were that path's intermediates, and the reactants' complex and the deepest one where the potential binds them by over 34 kJ/mol, in one whole spin. That functional also gave the harmonic vibrations (by finite differences), the dipoles, the Mayer bond orders and the Hirshfeld charges, whose free atoms are spherical, spin-restricted Hartree–Fock ones.", "energies": "Single points on those structures in def2-TZVPD, with no counterpoise correction. ωB97M-V is the main method, and each molecule has the spin that is lowest in it. Open shells are unrestricted, and so is a singlet saddle, pair's complex or molecule with a partly filled d shell, where ωB97X-D3(BJ) finds that lower. Those states were tested for stability only in that functional, from which the others start. The d⁰ molecules of Cr, Ru and Os were tested too, unless a doubt says otherwise, but are taken as open shells only where all four functionals prefer that by 8 kJ/mol or more, since exact exchange favours it. Other singlet molecules are restricted and untested. r²SCAN has no exact exchange, and usually puts barriers too low. Spin–orbit coupling is left out, but for the levels of free O, OH and halogen atoms, which are from separate first-order PBE0 runs in our DFT code.", "CCSD(T)": "On restricted Hartree–Fock orbitals with a frozen core, in def2-TZVPP, plus MP2's change on going to def2-QZVPP. It isn't extrapolated to a complete basis. Transition metals' outer s and p shells, and the d shells of Ga to Br and In to I, are correlated in these valence bases with no counterpoise correction, which overbinds their saddles and complexes (by up to 26 kJ/mol, or 39%, in a few tests in MP2).", "thermal_terms": "Ideal gases at 1 bar, of rigid rotors with unscaled harmonic vibrations, each in one conformer. The entropy of modes under about 100 cm⁻¹ is damped by Grimme's formula. All the methods share these terms.", "rates": "Transition-state theory from the free reactants over each saddle, with Eckart's tunnelling. That is in series with their meeting, as hard spheres 5 Å across, and with the products' parting, by detailed balance with such a meeting (or for a single product, with its falling apart at kT/h). They're forward rates, in the limit of high pressure, with any complex in a steady state. An error of 10 kJ/mol changes one eightfold at 300 °C. The shared entropies' error can be tenfold too, and isn't in the spread."}, "known_errors": ["Against measurements on small molecules, ωB97M-V missed three of our five marks. Its reaction enthalpies are off by 7 kJ/mol on average (8%) in 27 cases with no transition metal, which passed, and by 20 (24%) in 14 with one, which missed. Its 16 rates of abstraction are off threefold on average, which passed. Its 12 other rates are off twentyfold, and their changes between like cases by 106%, which missed. The worst are its only two of transition metals: Ti(NMe2)4 with NH3 is ten million times too slow, for no known reason, and Fe(CO)4 with H2, which changes spin, 20,000 times too fast. Its 20 activation energies are off by 7 kJ/mol (42%), which missed. In that order CCSD(T), which lacks that Ti case, is off by 6%, 16%, elevenfold, eightfold and 21%. Four more cases have no calculated rate. Nearly all the rates are of silanes and germanes, and none is of Mo, W, Ru, Rh or Ir, nor of an exchange between centres, a silylation, an addition to an oxo or a transfer of O.", "In 47 random cases with a rate, most of them small, a separate search from other random starts gave one over ten times higher in 1 (2%), by 300,000 times, and over ten times lower in 2.", "DFT refines only the potential's lowest saddle for a stage, unless that fails. "], "molecules": {"NbF5": {"spin": "singlet", "reacting_bonds": ["Nb–F 1.87 Å, order 0.93"], "charges_e": ["Nb +1.16"], "dipole_D": 0.01, "symmetry_number": 6}, "SiH2Cl2": {"spin": "singlet", "reacting_bonds": ["H–Si 1.47 Å, order 0.94"], "dipole_D": 1.23, "symmetry_number": 2}, "Nb(SiHCl2)F4": {"spin": "singlet", "reacting_bonds": ["Nb–Si 2.59 Å, order 0.93"], "charges_e": ["Nb +0.94"], "dipole_D": 0.94, "symmetry_number": 1}, "HF": {"spin": "singlet", "reacting_bonds": ["H–F 0.93 Å, order 0.97"], "dipole_D": 1.9, "symmetry_number": 1}}, "reaction_enthalpy_at_298_K_kJ_mol": {"ωB97M-V": 159.6, "PW6B95-D3(BJ)": 151.5, "PBE0-D3(BJ)": 147.0, "r²SCAN-D4": 168.6, "CCSD(T)": 157.5, "range": "21.6 kJ/mol, 14% of their mean size", "signs": "agree"}, "of_which_zero_point_kJ_mol": -2.0, "reaction_entropy_at_298_K_J_mol_K": 0.0, "ωB97M-V_reaction_free_energy_at_1_bar_kJ_mol": {"100 °C": 160.3, "200 °C": 161.1, "300 °C": 161.8, "400 °C": 162.5}, "paths": [{"whole_spin": "singlet", "tries": 192, "path": "The lowest found. A lower one may exist.", "stages": [{"saddle_between": "the reactants' complex and the products' complex, by descents in DFT", "imaginary_mode_cm-1": "619i", "enthalpy_over_the_free_reactants_at_298_K_kJ_mol": {"ωB97M-V": 169.6, "PW6B95-D3(BJ)": 157.0, "PBE0-D3(BJ)": 151.9, "r²SCAN-D4": 150.0, "CCSD(T)": 170.1, "range": "20.1 kJ/mol, 13% of their mean size", "signs": "agree"}, "of_which_zero_point_kJ_mol": -2.8, "entropy_at_298_K_J_mol_K": -165.7, "parting": ["Nb–F 2.20 Å, order 0.40", "H–Si 1.87 Å, order 0.30"], "forming": ["Nb–Si 2.80 Å, order 0.56", "H–F 1.11 Å, order 0.51"], "other_bonds_between_the_two": ["Nb–H 2.12 Å, order 0.13", "Nb–Cl 2.75 Å, order 0.36"], "charge_on_the_first_reactants_atoms_e": -0.14, "structure_Å": "Nb 0.00 0.00 0.00; F 0.14 0.97 1.56; F -0.54 -1.48 0.93; F 1.82 -0.34 -0.20; F -0.30 -1.52 -1.55; F -1.63 0.70 -0.54; Cl -0.75 1.89 -3.77; Si 0.63 1.14 -2.48; H 1.95 1.11 -3.15; H 0.04 -0.58 -2.04; Cl 0.84 2.47 -0.87"}], "lowest_complexes_found": [{"what": "the reactants' complex", "enthalpy_over_the_free_reactants_at_298_K_kJ_mol": {"ωB97M-V": -25.4, "PW6B95-D3(BJ)": -24.5, "PBE0-D3(BJ)": -19.4, "r²SCAN-D4": -23.1, "range": "6.0 kJ/mol, 26% of their mean size", "signs": "agree"}, "entropy_at_298_K_J_mol_K": -146.9, "parting": ["Nb–F 1.88 Å, order 0.85", "H–Si 1.47 Å, order 0.95"], "forming": ["Nb–Si 3.78 Å, order 0.00", "H–F 2.73 Å, order 0.00"], "other_bonds_between_the_two": ["Nb–Cl 2.79 Å, order 0.35"], "charge_on_the_first_reactants_atoms_e": -0.15}]}], "rates": {"°C": [100, 200, 300, 400], "log10_rate_constant_cm3_per_molecule_and_s": {"ωB97M-V": [-38.7, -33.6, -30.2, -27.8], "PW6B95-D3(BJ)": [-37.0, -32.2, -29.1, -26.8], "PBE0-D3(BJ)": [-36.3, -31.7, -28.6, -26.4], "r²SCAN-D4": [-36.1, -31.5, -28.5, -26.3], "CCSD(T)": [-38.8, -33.7, -30.3, -27.8], "range": [2.7, 2.2, 1.8, 1.5]}, "ωB97M-V_log10_chance_per_collision": [-29.2, -24.1, -20.7, -18.3], "ωB97M-V_limited_at_300_°C_by": "a saddle", "ωB97M-V_tunnelling_factor_at_the_highest_saddle": [1.3, 1.2, 1.1, 1.1]}, "run_times": ["search over shapes, conformers and spins, with the learned potential OrbMol-v2, 4 runs (2 to 9 atoms): 12 to 29 s each on 4 vCPUs (AMD EPYC, Intel Xeon).", "ωB97X-D3(BJ) relaxations and vibrations, and single points in four functionals, in PySCF, 2 runs (6 to 9 atoms): 133 to 684 s each on 8 vCPUs (AMD EPYC, Intel Xeon).", "ωB97X-D3(BJ) relaxations and vibrations, and single points in four functionals, in PySCF, 2 runs (2 to 5 atoms): 10 to 66 s each on 4 vCPUs (AMD EPYC).", "search for a reaction's path, with the learned potential OrbMol-v2, 2 runs (11 atoms): 146 to 542 s each on 16 vCPUs (AMD EPYC, Intel Xeon).", "ωB97X-D3(BJ) saddle search and vibrations, and single points in four functionals, in PySCF (11 atoms): 1,808 s on 16 vCPUs (Intel Xeon).", "ωB97X-D3(BJ) relaxation of a complex, its vibrations, and single points in four functionals, in PySCF (11 atoms): 787 s on 16 vCPUs (Intel Xeon).", "CCSD(T) in a triple-zeta basis, and MP2 in that and a quadruple-zeta one, in PySCF (11 atoms): 3,110 s on 32 vCPUs (AMD EPYC).", "CCSD(T) in a triple-zeta basis, and MP2 in that and a quadruple-zeta one, in PySCF (6 atoms): 463 s on 8 vCPUs (AMD EPYC).", "CCSD(T) in a triple-zeta basis, and MP2 in that and a quadruple-zeta one, in PySCF, 2 runs (2 to 5 atoms): 4 to 63 s each on 4 vCPUs (AMD EPYC).", "CCSD(T) in a triple-zeta basis, and MP2 in that and a quadruple-zeta one, in PySCF (9 atoms): 2,243 s on 16 vCPUs (AMD EPYC)."]}